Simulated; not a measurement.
{"series": "Adsorption of Cl on amorphous HfO₂", "what_changes": "how the surface is ended", "about": "These values are gathered from the members' own records, and the series may have further members that aren't given here. A pair of members is compared in the methods that have both. The methods disagree on it if two put it in opposite orders, each by more than any stated margin, and it's otherwise too close to tell if one is within that margin. Signs are counted likewise. A percentage is null where the mean size is within the margin. Agreement between methods doesn't show that they're right.", "quantities": [{"quantity": "adsorption energy, in eV", "methods_and_checks": ["Plane-wave PAW DFT, with one adsorbate in a periodic slab's cell. A learned potential proposed the poses, r²SCAN+rVV10 relaxed the best, and the other functionals took its lowest structure, which they relaxed again on metals and left as it was elsewhere, so another form may be lower in them. Each value is for the lowest structure found in which the adsorbate stays whole, counted from the clean slab and the free adsorbate, and is negative for binding. A member that reacted in every start, or in effect in its lowest structure, is missing. Reactions weren't searched for and no barrier was calculated, so a member with no remark on a lower product may be only metastable too. Members can also differ in their cell, as each one's coverage shows, and unlike surfaces in their slab's thickness and in how fully they're ended."], "members": [{"member": "bare amorphous HfO₂", "note": "0.8 per nm²; Cl bonded to the surface's Hf at 2.52 Å; its class is unchecked against measurements", "r²SCAN+rVV10": -1.86, "rev-vdW-DF2": -1.74, "RPBE-D3": -1.52, "HSE06-D3": -1.71, "ωB97M-V": -1.49}, {"member": "amorphous HfO₂ with 6.7 F per nm²", "note": "0.8 per nm²; Cl bonded to the surface's Hf at 2.43 Å, reaching below the outermost atoms; counted from a metastable form of the clean slab; its class is unchecked against measurements", "r²SCAN+rVV10": -1.4, "rev-vdW-DF2": -1.26, "RPBE-D3": -1.12, "HSE06-D3": -1.2, "ωB97M-V": -0.92}, {"member": "amorphous HfO₂ with 6.7 OH per nm²", "note": "0.8 per nm²; Cl bonded to the surface's Hf at 2.54 Å, reaching below the outermost atoms; its class is unchecked against measurements", "r²SCAN+rVV10": -1.58, "rev-vdW-DF2": -1.48, "RPBE-D3": -1.36, "HSE06-D3": -1.41, "ωB97M-V": -1.15}], "agreement": {"margin": 0.05, "all methods": {"on_each_member's_sign": {"agree": 3, "disagree": 0}, "on_each_pair's_order": {"agree": 3, "disagree": 0}}, "rev-vdW-DF2 against r²SCAN+rVV10": {"on_each_member's_sign": {"agree": 3, "disagree": 0}, "on_each_pair's_order": {"agree": 3, "disagree": 0}, "mean_difference": 0.12, "mean_absolute_difference_as_percent_of_the_mean_size": 7.4, "mean_absolute_difference_in_changes_between_members_as_percent_of_their_mean_size": 8.7}, "RPBE-D3 against r²SCAN+rVV10": {"on_each_member's_sign": {"agree": 3, "disagree": 0}, "on_each_pair's_order": {"agree": 3, "disagree": 0}, "mean_difference": 0.28, "mean_absolute_difference_as_percent_of_the_mean_size": 17.4, "mean_absolute_difference_in_changes_between_members_as_percent_of_their_mean_size": 26.1}, "HSE06-D3 against r²SCAN+rVV10": {"on_each_member's_sign": {"agree": 3, "disagree": 0}, "on_each_pair's_order": {"agree": 3, "disagree": 0}, "mean_difference": 0.173, "mean_absolute_difference_as_percent_of_the_mean_size": 10.7, "mean_absolute_difference_in_changes_between_members_as_percent_of_their_mean_size": 10.9}, "ωB97M-V against r²SCAN+rVV10": {"on_each_member's_sign": {"agree": 3, "disagree": 0}, "on_each_pair's_order": {"agree": 3, "disagree": 0}, "mean_difference": 0.427, "mean_absolute_difference_as_percent_of_the_mean_size": 26.4, "mean_absolute_difference_in_changes_between_members_as_percent_of_their_mean_size": 23.9}}}]}